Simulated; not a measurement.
{"formula": "Ti3Ga5", "space_group": "Cmcm", "property": "Bader charges", "method": {"name": "r²SCAN, with Bader's analysis of the density", "program": "our DFT code", "known_error": "In our tests on over 100 crystals, our DFT code's and VASP's mean charges of an element differed by 0.01 e in the median, and by about 0.3 e at most, in perchlorates, where our DFT code's match a calculation with all the electrons."}, "notes": ["Sites are numbered by element in the order of the structure's list, and are given only where an element's atoms differ by 0.05 e or more.", "A Bader charge is not an oxidation state: in a salt it's usually smaller, and in an alloy it also counts how the atoms share the space.", "Our own script averages the atoms' charges, and gives any maximum of the density on a bond between two like atoms of a non-metal or metalloid to those atoms.", "Electrons between the atoms, as in an electride, count as an atom's unless the density has a maximum there."], "values": {"mean_charges_e": {"Ti": 1.21, "Ga": -0.72}, "charges_of_unlike_sites_e": {"Ti1": 1.17, "Ti2": 1.22, "Ga1": -0.59, "Ga2": -0.76, "Ga3": -0.75}, "mean_basin_volumes_Å3": {"Ti": 11.4, "Ga": 17.9}}, "structure": {"cell": {"a": 8.402, "b": 6.779, "c": 8.713}, "sites": [["Ti", "4c", 0, 0.1245, 0.25], ["Ti", "8e", 0.2921, 0, 0], ["Ga", "4c", 0, 0.503, 0.25], ["Ga", "8f", 0, 0.1879, 0.5445], ["Ga", "8g", 0.2161, 0.7888, 0.25]], "relaxed_in": "r²SCAN", "starting_structure": "a guess, made by putting other elements into another crystal's structure, and relaxing or resizing it with learned potentials"}, "ground_state": {"method": "r²SCAN", "program": "our DFT code", "energy_above_hull_meV_per_atom": 44, "magnetic_order": "none"}, "notes_on_the_results": {"notes": ["The remaining notes are on the crystal's structure and ground state.", "Another structure of this formula, one built by analogy with a form of Ti₃Al₅, in space group Pmmm, lies 25 meV per atom below the crystal."]}, "run_times": {"this_property": ["Our DFT code, r²SCAN single point with Bader charges (16 atoms, 400 k-points): 27 s on 16 vCPUs (Intel Xeon)."]}}